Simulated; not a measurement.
{"series": "Diffusion of C as an interstitial along grain boundaries of Al3Sc (L12)", "what_changes": "the boundary", "about": "These values are gathered from the members' own records, and the series may have further members that aren't given here. A pair of members is compared in the methods that have both. The methods disagree on it if two put it in opposite orders, each by more than any stated margin, and it's otherwise too close to tell if one is within that margin. Signs are counted likewise. A percentage is null where the mean size is within the margin. Agreement between methods doesn't show that they're right.", "quantities": [{"quantity": "migration barrier in the easiest direction, in eV", "methods_and_checks": ["r²SCAN forms and saddles in the DFT code, from a learned potential's search, with the other methods as single points on those structures, scaled to their own lattices. They're at 0 K, with one defect in a small periodic cell. Each migration barrier counts from the lowest state in its own cell, so a boundary that binds the mover can have a higher one than the crystal and still carry more. A migration barrier leaves out the cost of forming the defect. Antisites weren't sought beside a guest, while one of the host's own defects stands for any small group that was found with that atom less or more. Too few measurements could be compared to pass or fail our migration barriers in conducting compounds. The mean error of r²SCAN was 1.56 eV for 3 loosely measured activation energies of guests in films of TiN (205% of their size, with all of ours too high). Such measurements disagree widely, and a film may have open gaps between its grains."], "members": [{"member": "Σ11 (113)[1-10] symmetric tilt boundary", "r²SCAN": 1.02, "PBEsol": 1.07, "RPBE": 0.95}, {"member": "Σ5 (210)[001] symmetric tilt boundary", "r²SCAN": 1.07, "PBEsol": 1.16, "RPBE": 1.0}, {"member": "Σ3 (112)[1-10] symmetric tilt boundary", "r²SCAN": 1.34, "PBEsol": 1.39, "RPBE": 1.21}, {"member": "Σ5 (310)[001] symmetric tilt boundary", "r²SCAN": 1.36, "PBEsol": 1.21, "RPBE": 1.18}], "agreement": {"margin": 0.05, "all methods": {"on_each_member's_sign": {"agree": 4, "disagree": 0}, "on_each_pair's_order": {"agree": 3, "disagree": 0, "too_close_to_tell": 3}}, "PBEsol against r²SCAN": {"on_each_member's_sign": {"agree": 4, "disagree": 0}, "on_each_pair's_order": {"agree": 3, "disagree": 0, "too_close_to_tell": 3}, "mean_difference": 0.01, "mean_absolute_difference_as_percent_of_the_mean_size": 7.1, "mean_absolute_difference_in_changes_between_members_as_percent_of_their_mean_size": 55.8}, "RPBE against r²SCAN": {"on_each_member's_sign": {"agree": 4, "disagree": 0}, "on_each_pair's_order": {"agree": 4, "disagree": 0, "too_close_to_tell": 2}, "mean_difference": -0.113, "mean_absolute_difference_as_percent_of_the_mean_size": 9.4, "mean_absolute_difference_in_changes_between_members_as_percent_of_their_mean_size": 30.2}}}, {"quantity": "segregation energy of the lowest state, in eV (negative where it's bound)", "methods_and_checks": ["r²SCAN forms and saddles in the DFT code, from a learned potential's search, with the other methods as single points on those structures, scaled to their own lattices. They're at 0 K, with one defect in a small periodic cell. Each migration barrier counts from the lowest state in its own cell, so a boundary that binds the mover can have a higher one than the crystal and still carry more. A migration barrier leaves out the cost of forming the defect. Antisites weren't sought beside a guest, while one of the host's own defects stands for any small group that was found with that atom less or more. Too few measurements could be compared to pass or fail our migration barriers in conducting compounds. The mean error of r²SCAN was 1.56 eV for 3 loosely measured activation energies of guests in films of TiN (205% of their size, with all of ours too high). Such measurements disagree widely, and a film may have open gaps between its grains."], "members": [{"member": "Σ11 (113)[1-10] symmetric tilt boundary", "r²SCAN": -0.43, "PBEsol": -0.41, "RPBE": -0.37}, {"member": "Σ5 (210)[001] symmetric tilt boundary", "r²SCAN": -0.39, "PBEsol": -0.34, "RPBE": -0.35}, {"member": "Σ3 (112)[1-10] symmetric tilt boundary", "r²SCAN": -0.79, "PBEsol": -0.71, "RPBE": -0.68}, {"member": "Σ5 (310)[001] symmetric tilt boundary", "r²SCAN": -0.86, "PBEsol": -0.81, "RPBE": -0.74}], "agreement": {"margin": 0.05, "all methods": {"on_each_member's_sign": {"agree": 4, "disagree": 0}, "on_each_pair's_order": {"agree": 5, "disagree": 0, "too_close_to_tell": 1}}, "PBEsol against r²SCAN": {"on_each_member's_sign": {"agree": 4, "disagree": 0}, "on_each_pair's_order": {"agree": 5, "disagree": 0, "too_close_to_tell": 1}, "mean_difference": 0.05, "mean_absolute_difference_as_percent_of_the_mean_size": 8.1, "mean_absolute_difference_in_changes_between_members_as_percent_of_their_mean_size": 10.2}, "RPBE against r²SCAN": {"on_each_member's_sign": {"agree": 4, "disagree": 0}, "on_each_pair's_order": {"agree": 5, "disagree": 0, "too_close_to_tell": 1}, "mean_difference": 0.0825, "mean_absolute_difference_as_percent_of_the_mean_size": 13.4, "mean_absolute_difference_in_changes_between_members_as_percent_of_their_mean_size": 16.4}}}, {"quantity": "migration barrier in the easiest direction less the perfect crystal's, in eV", "methods_and_checks": ["r²SCAN forms and saddles in the DFT code, from a learned potential's search, with the other methods as single points on those structures, scaled to their own lattices. They're at 0 K, with one defect in a small periodic cell. Each migration barrier counts from the lowest state in its own cell, so a boundary that binds the mover can have a higher one than the crystal and still carry more. A migration barrier leaves out the cost of forming the defect. Antisites weren't sought beside a guest, while one of the host's own defects stands for any small group that was found with that atom less or more. Too few measurements could be compared to pass or fail our migration barriers in conducting compounds. The mean error of r²SCAN was 1.56 eV for 3 loosely measured activation energies of guests in films of TiN (205% of their size, with all of ours too high). Such measurements disagree widely, and a film may have open gaps between its grains."], "members": [{"member": "Σ11 (113)[1-10] symmetric tilt boundary", "r²SCAN": -0.96, "PBEsol": -0.84, "RPBE": -0.8}, {"member": "Σ5 (210)[001] symmetric tilt boundary", "r²SCAN": -0.91, "PBEsol": -0.75, "RPBE": -0.75}, {"member": "Σ3 (112)[1-10] symmetric tilt boundary", "r²SCAN": -0.63, "PBEsol": -0.51, "RPBE": -0.55}, {"member": "Σ5 (310)[001] symmetric tilt boundary", "r²SCAN": -0.62, "PBEsol": -0.69, "RPBE": -0.57}], "agreement": {"margin": 0.05, "all methods": {"on_each_member's_sign": {"agree": 4, "disagree": 0}, "on_each_pair's_order": {"agree": 4, "disagree": 0, "too_close_to_tell": 2}}, "PBEsol against r²SCAN": {"on_each_member's_sign": {"agree": 4, "disagree": 0}, "on_each_pair's_order": {"agree": 4, "disagree": 0, "too_close_to_tell": 2}, "mean_difference": 0.0825, "mean_absolute_difference_as_percent_of_the_mean_size": 15.1, "mean_absolute_difference_in_changes_between_members_as_percent_of_their_mean_size": 53.1}, "RPBE against r²SCAN": {"on_each_member's_sign": {"agree": 4, "disagree": 0}, "on_each_pair's_order": {"agree": 4, "disagree": 0, "too_close_to_tell": 2}, "mean_difference": 0.112, "mean_absolute_difference_as_percent_of_the_mean_size": 14.4, "mean_absolute_difference_in_changes_between_members_as_percent_of_their_mean_size": 31.5}}}, {"quantity": "activation energy of that mover's dilute flux in the easiest direction less the perfect crystal's, in eV (with the segregation energy counted)", "methods_and_checks": ["r²SCAN forms and saddles in the DFT code, from a learned potential's search, with the other methods as single points on those structures, scaled to their own lattices. They're at 0 K, with one defect in a small periodic cell. Each migration barrier counts from the lowest state in its own cell, so a boundary that binds the mover can have a higher one than the crystal and still carry more. A migration barrier leaves out the cost of forming the defect. Antisites weren't sought beside a guest, while one of the host's own defects stands for any small group that was found with that atom less or more. Too few measurements could be compared to pass or fail our migration barriers in conducting compounds. The mean error of r²SCAN was 1.56 eV for 3 loosely measured activation energies of guests in films of TiN (205% of their size, with all of ours too high). Such measurements disagree widely, and a film may have open gaps between its grains."], "members": [{"member": "Σ11 (113)[1-10] symmetric tilt boundary", "r²SCAN": -1.39, "PBEsol": -1.25, "RPBE": -1.17}, {"member": "Σ5 (210)[001] symmetric tilt boundary", "r²SCAN": -1.3, "PBEsol": -1.09, "RPBE": -1.1}, {"member": "Σ3 (112)[1-10] symmetric tilt boundary", "r²SCAN": -1.42, "PBEsol": -1.23, "RPBE": -1.23}, {"member": "Σ5 (310)[001] symmetric tilt boundary", "r²SCAN": -1.48, "PBEsol": -1.51, "RPBE": -1.32}], "agreement": {"margin": 0.05, "all methods": {"on_each_member's_sign": {"agree": 4, "disagree": 0}, "on_each_pair's_order": {"agree": 5, "disagree": 0, "too_close_to_tell": 1}}, "PBEsol against r²SCAN": {"on_each_member's_sign": {"agree": 4, "disagree": 0}, "on_each_pair's_order": {"agree": 5, "disagree": 0, "too_close_to_tell": 1}, "mean_difference": 0.127, "mean_absolute_difference_as_percent_of_the_mean_size": 10.2, "mean_absolute_difference_in_changes_between_members_as_percent_of_their_mean_size": 135.1}, "RPBE against r²SCAN": {"on_each_member's_sign": {"agree": 4, "disagree": 0}, "on_each_pair's_order": {"agree": 5, "disagree": 0, "too_close_to_tell": 1}, "mean_difference": 0.192, "mean_absolute_difference_as_percent_of_the_mean_size": 13.8, "mean_absolute_difference_in_changes_between_members_as_percent_of_their_mean_size": 33.3}}}]}